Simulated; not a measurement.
{"material": "I-42d CuInSe₂(101) on P4₂/mnm TiO₂(110)", "family": "junctions of semiconductors and insulators", "design": {"substrate": "TiO2", "film": "CuInSe2", "fit": 1}, "method": "One abrupt interface between two stoichiometric slabs in vacuum, at 0 K, with the film strained to the substrate. Indices are on the axes of each space group's standard setting. Each crystal was relaxed beforehand in r²SCAN+rVV10 in VASP. The learned potential PET-MAD ranked its faces and endings, and with D3 chose the arrangement, and but for magnetic metals and some other magnets set the film's thinning and inner displacements and each slab's far face, which DFT holds as they are. r²SCAN+rVV10 in our DFT code (PAW, 480 eV, dipole correction) relaxed up to 6 Å on each side of the interface, and the same atoms of each slab alone, for up to three pairs of endings. The values are those of the pair with the highest work of separation less the cost of its two cuts, which is the potential's less what the bare slabs gain in DFT. Band edges are those of the unstrained bulk crystals in HSE06, plus any spin–orbit shift from r²SCAN in VASP, lined up by the atoms' potentials in each slab's middle, and followed to the interface along any field there.", "check_against_measurements": {"summary": "The valence offsets were compared with published measurements on 103 pairs, whatever face was measured, and the conduction offsets on 40, many of them derived from measured gaps. They were 0.91 and 0.93 eV off (root mean square). Half of the valence offsets were within 0.38 eV, but 19 missed by over 1 eV, and the worst by 3.9 eV. Sorted afterwards, those with a face that is said to be made neutral by a partly filled plane, or with a warning of a field, did no better than predicting no change, and those with a gap of over 6 eV were about 1.2 eV off. The work and the dipole are unchecked. About a fifth of the library was added after this comparison: most of its magnets, ordered alloys and semimetals, every crystal of over 24 atoms, and those with Pr, Nd or a noble gas.", "properties": {"valence offset": {"bar": "missed, with a mean error in a change of 0.92 eV, against a bar of 0.35 and 1.76 for predicting no change", "least_change_taken_as_resolved": "0.95 eV"}, "conduction offset": {"bar": "missed, with a mean error in a change of 0.70 eV, against a bar of 0.35 and 1.42 for predicting no change", "least_change_taken_as_resolved": "0.95 eV"}}}, "known_limit": "Our DFT code often warns that a k-mesh, which is shifted off Γ, lacks the crystal's symmetry. For 107 bulk crystals with that warning, the HSE06 gaps were within 0.1 eV of VASP's. Its effect on the slabs is untested.", "warnings": ["Nothing tests how far the two crystals would react in time, or whether this interface could be grown. Other faces, endings or oxygen contents can give very different values."], "caution": "Some of these results are doubtful; see the notes after them.", "substrate": {"formula": "TiO2", "space_group": "P4_2/mnm", "lattice_lengths_A": [4.587, 4.587, 2.957], "face": "(110)", "cells_in_the_ending": 1, "outer_planes_before_relaxing": "O, Ti₂O₂ at 1.3 Å, O at 2.5 Å", "on_the_relaxed_bare_face": "each element's outermost atom lies at a depth of 0.0 Å for O and 1.1 Å for Ti", "hse06_gap_eV": 3.37, "r2scan_rvv10_gap_without_spin_orbit_coupling_eV": 2.21, "spin_orbit_coupling_included": false, "bare_ionisation_energy_eV": 8.06, "bare_electron_affinity_eV": 4.69}, "film": {"formula": "CuInSe2", "space_group": "I-42d", "lattice_lengths_A": [5.786, 5.786, 11.613], "face": "(101)", "cells_in_the_ending": 1, "outer_planes_before_relaxing": "Se, In at 0.8 Å, Se at 1.5 Å, In at 2.1 Å", "on_the_relaxed_bare_face": "each element's outermost atom lies at a depth of 0.0 Å for Se, 1.4 Å for In and 3.2 Å for Cu", "note": "The lattice lengths are the unstrained crystal's, and the bare levels the strained film's.", "hse06_gap_eV": 0.74, "r2scan_rvv10_gap_without_spin_orbit_coupling_eV": 0.03, "spin_orbit_coupling_included": true, "bare_ionisation_energy_eV": 5.65, "bare_electron_affinity_eV": 4.91}, "fit": "1 cell of CuInSe₂(101) on 2 of TiO₂(110), with [010] along [001], in 38.4 Å² and 112 atoms; the film is strained by +2.2% and +0.0% in the plane and −1.2% along its normal", "values": {"valence_offset_eV": 2.51, "conduction_offset_eV": -0.12, "work_of_separation_J_per_m2": 0.65, "shortest_distance_across_A": 2.2, "interface_dipole_eV": 0.1, "alignment": "between types I and II, as the two conduction edges are nearly level"}, "standard_errors": {"valence_offset_eV": 0.2, "conduction_offset_eV": 0.2, "interface_dipole_eV": 0.2}, "definitions": {"valence_offset_eV": "The film's valence edge less the substrate's.", "conduction_offset_eV": "The film's conduction edge less the substrate's.", "work_of_separation_J_per_m2": "The energy to part the interface into two relaxed slabs, with the film still strained.", "shortest_distance_across_A": "The shortest distance between an atom of the substrate and one of the film.", "interface_dipole_eV": "How far joining raises the film's levels against the substrate's, from where a common vacuum level puts them.", "standard_errors": "Rough allowances for tied endings, a field in a slab, charge in r²SCAN's bands or a semimetal's gap on the k-mesh. They aren't statistical, and leave out the method's own error."}, "search": ["the learned potential PET-MAD, with D3's dispersion, relaxed 32 placings of 2 pairs of endings, and has a work of separation of 0.81 J/m² for this one", "TiO₂ ends, before relaxing and in one cell of its face, in O, Ti₂O₂ at 1.3 Å, O at 2.5 Å", "CuInSe₂ ends, before relaxing and in one cell of its face, in Se, In at 0.8 Å, Se at 1.5 Å, In at 2.1 Å"], "other_endings": ["in the same DFT with CuInSe₂ ending in Cu, Se at 0.6 Å, Cu at 1.3 Å, Se at 1.8 Å, which ranks 0.15 J/m² behind: valence offset +2.37 eV, conduction offset −0.27 eV, dipole −0.12 eV and work of separation 0.50 J/m², with a bare ionisation energy of 5.58 eV for CuInSe₂ and Cu–O nearest across (its joined cell's furthest atom, of Cu, moved 0.59 Å; less sure, for charge in r²SCAN's own bands and a rearranged bare slab)"], "bonding": "shortest distance across 2.20 Å (In–O, the film's atom first); contacts within 1.17 times their covalent radii and 0.7 Å of both atoms' shortest: In–O 2.6 per nm² at 2.20 Å, Se–Ti 2.6 per nm² at 2.75 Å", "structure": {"cell_A": [[-5.915, 0.0, 0.0], [-2.957, -6.488, 0.0], [0.0, 0.0, 57.6]], "symbols": "O Ti Ti O O O O Ti Ti O O O O Ti Ti O O O O Ti Ti O O O O Ti Ti O O O O Ti Ti O O O O Ti Ti O O O O Ti Ti O O O O Ti Ti O O O O Ti Ti O O O O Ti Ti O O O O Ti Ti O O O Cu Se Cu Se In Se In Se Cu Se Cu Se In Se In Se Cu Se Cu Se In Se In Se Cu Se Cu Se In Se In Se Cu Se Cu Se In Se In Se", "substrate_atoms": 72, "positions_from_the_learned_potential_A": [[-2.95, -0.0, 6.5], [-5.91, -3.24, 7.96], [-4.42, -6.48, 7.57], [-4.43, -4.46, 7.63], [-4.43, -2.03, 7.64], [-5.91, -6.48, 9.04], [-5.91, -3.25, 9.76], [-2.95, -0.0, 10.9], [-4.44, -3.24, 11.12], [-4.44, -1.3, 11.0], [-4.44, -5.19, 11.0], [-5.91, -3.24, 12.29], [-2.96, 0.0, 13.0], [-5.91, -3.24, 14.27], [-1.48, 0.0, 14.27], [-4.44, -4.51, 14.27], [-4.44, -1.97, 14.27], [-2.96, 0.0, 15.54], [-5.91, -3.24, 16.24], [-2.96, 0.0, 17.51], [-4.44, -3.24, 17.51], [-4.44, -1.27, 17.51], [-4.44, -5.22, 17.51], [-5.91, -3.24, 18.78], [-2.96, 0.0, 19.48], [-5.91, -3.19, 20.79], [-4.42, -6.41, 20.68], [-4.44, -4.52, 20.76], [-4.44, -1.96, 20.74], [-2.95, -0.05, 21.99], [-5.89, -3.2, 22.74], [-2.98, -0.04, 23.78], [-4.48, -3.23, 24.26], [-4.43, -1.23, 24.14], [-4.49, -5.25, 24.11], [-6.0, -3.29, 25.33], [-5.9, -0.0, 6.5], [-2.95, -3.24, 7.96], [-7.38, -6.48, 7.57], [-7.39, -4.46, 7.63], [-1.47, -2.03, 7.64], [-2.96, -6.48, 9.04], [-2.96, -3.25, 9.76], [-5.9, -0.0, 10.9], [-1.48, -3.24, 11.12], [-1.48, -1.3, 11.0], [-7.39, -5.19, 11.0], [-2.96, -3.24, 12.29], [0.0, 0.0, 13.0], [-2.96, -3.24, 14.27], [-4.44, 0.0, 14.27], [-7.39, -4.51, 14.27], [-1.48, -1.97, 14.27], [0.0, 0.0, 15.54], [-2.96, -3.24, 16.24], [0.0, 0.0, 17.51], [-7.39, -3.24, 17.51], [-1.48, -1.27, 17.51], [-7.39, -5.22, 17.51], [-2.96, -3.24, 18.78], [0.0, 0.0, 19.48], [-2.97, -3.18, 20.74], [-7.41, -6.41, 20.68], [-7.39, -4.52, 20.78], [-1.48, -1.96, 20.75], [-2.96, -6.48, 22.03], [-3.0, -3.21, 22.71], [-2.97, -6.4, 23.93], [-1.54, -3.19, 23.86], [-1.47, -1.23, 24.12], [-7.35, -5.22, 23.95], [-2.92, -3.3, 25.2], [-4.07, -1.87, 50.33], [-5.69, -3.24, 51.1], [-4.37, -4.55, 49.74], [-2.45, -0.44, 49.6], [-6.93, -2.57, 48.94], [-2.67, -4.48, 48.15], [-4.05, -0.02, 47.58], [-5.55, -1.99, 46.76], [-4.08, -3.84, 46.29], [-5.39, -5.78, 45.65], [-1.12, -1.23, 45.01], [-2.59, -3.11, 44.53], [-7.04, -5.13, 43.73], [-5.71, -0.59, 43.09], [-4.08, -2.54, 42.46], [-5.55, -4.55, 41.65], [-4.08, -6.42, 41.17], [-2.43, -1.88, 40.54], [-7.04, -3.81, 39.9], [-8.5, -5.69, 39.42], [-4.08, -1.22, 38.61], [-5.71, -3.17, 37.97], [-4.08, -5.12, 37.34], [-2.59, -0.64, 36.54], [-7.04, -2.52, 36.06], [-2.43, -4.46, 35.42], [-7.04, -6.39, 34.78], [-5.54, -1.78, 34.3], [-4.08, -3.8, 33.5], [-5.71, -5.75, 32.86], [-1.12, -1.21, 32.23], [-2.6, -3.22, 31.43], [-6.99, -5.04, 30.89], [-5.37, -0.51, 30.39], [-4.07, -2.43, 29.66], [-5.56, -4.26, 29.12], [-4.13, -6.35, 28.48], [-2.75, -1.75, 27.79], [-7.24, -3.77, 27.03], [-8.27, -6.13, 26.66]], "relaxed_positions_A": [[-2.95, -0.0, 6.5], [-5.91, -3.24, 7.96], [-4.42, -6.48, 7.57], [-4.43, -4.46, 7.63], [-4.43, -2.03, 7.64], [-5.91, -6.48, 9.04], [-5.91, -3.25, 9.76], [-2.95, -0.0, 10.9], [-4.44, -3.24, 11.12], [-4.44, -1.3, 11.0], [-4.44, -5.19, 11.0], [-5.91, -3.24, 12.29], [-2.96, 0.0, 13.0], [-5.91, -3.24, 14.27], [-1.48, 0.0, 14.27], [-4.44, -4.51, 14.27], [-4.44, -1.97, 14.27], [-2.96, 0.0, 15.54], [-5.91, -3.24, 16.24], [-2.96, 0.0, 17.51], [-4.44, -3.24, 17.51], [-4.44, -1.27, 17.51], [-4.44, -5.22, 17.51], [-5.91, -3.24, 18.78], [-2.96, 0.0, 19.48], [-5.91, -3.23, 20.82], [-4.42, -6.47, 20.7], [-4.44, -4.53, 20.76], [-4.44, -1.96, 20.74], [-2.95, -0.04, 22.01], [-5.89, -3.21, 22.74], [-2.99, -0.02, 23.81], [-4.51, -3.23, 24.24], [-4.44, -1.24, 24.13], [-4.5, -5.25, 24.11], [-6.01, -3.3, 25.34], [-5.9, -0.0, 6.5], [-2.95, -3.24, 7.96], [-7.38, -6.48, 7.57], [-7.39, -4.46, 7.63], [-1.47, -2.03, 7.64], [-2.96, -6.48, 9.04], [-2.96, -3.25, 9.76], [-5.9, -0.0, 10.9], [-1.48, -3.24, 11.12], [-1.48, -1.3, 11.0], [-7.39, -5.19, 11.0], [-2.96, -3.24, 12.29], [0.0, 0.0, 13.0], [-2.96, -3.24, 14.27], [-4.44, 0.0, 14.27], [-7.39, -4.51, 14.27], [-1.48, -1.97, 14.27], [0.0, 0.0, 15.54], [-2.96, -3.24, 16.24], [0.0, 0.0, 17.51], [-7.39, -3.24, 17.51], [-1.48, -1.27, 17.51], [-7.39, -5.22, 17.51], [-2.96, -3.24, 18.78], [0.0, 0.0, 19.48], [-2.97, -3.21, 20.77], [-7.41, -6.45, 20.7], [-7.39, -4.53, 20.77], [-1.48, -1.96, 20.75], [-2.97, -6.48, 22.05], [-2.99, -3.21, 22.7], [-2.99, -6.43, 23.98], [-1.57, -3.21, 23.92], [-1.48, -1.23, 24.12], [-7.35, -5.23, 23.94], [-2.94, -3.3, 25.19], [-4.06, -1.87, 50.36], [-5.68, -3.23, 51.12], [-4.36, -4.55, 49.77], [-2.44, -0.44, 49.63], [-6.92, -2.57, 48.97], [-2.66, -4.48, 48.18], [-4.04, -0.02, 47.61], [-5.54, -1.99, 46.79], [-4.07, -3.84, 46.32], [-5.38, -5.78, 45.68], [-1.11, -1.23, 45.04], [-2.58, -3.1, 44.56], [-7.03, -5.12, 43.76], [-5.7, -0.58, 43.12], [-4.07, -2.53, 42.49], [-5.54, -4.55, 41.68], [-4.07, -6.42, 41.2], [-2.42, -1.87, 40.56], [-7.03, -3.81, 39.93], [-8.49, -5.68, 39.45], [-4.07, -1.22, 38.64], [-5.7, -3.16, 38.0], [-4.07, -5.11, 37.37], [-2.58, -0.64, 36.57], [-7.03, -2.51, 36.08], [-2.42, -4.45, 35.45], [-7.03, -6.39, 34.81], [-5.53, -1.77, 34.33], [-4.07, -3.8, 33.53], [-5.7, -5.74, 32.89], [-1.11, -1.21, 32.26], [-2.58, -3.22, 31.46], [-6.97, -5.04, 30.93], [-5.35, -0.51, 30.4], [-4.04, -2.43, 29.69], [-5.53, -4.28, 29.15], [-4.12, -6.39, 28.52], [-2.76, -1.78, 27.78], [-7.2, -3.79, 27.12], [-8.29, -6.12, 26.64]], "largest_force_eV_per_A": 0.026}, "notes_on_the_results": {"warnings": ["The slab of TiO₂ carries a field, by which its levels are put 0.21 eV lower at the interface than in its middle. The values are less sure for that.", "r²SCAN all but closes CuInSe₂'s gap, so its edges are less sure.", "In r²SCAN's narrower gaps the two crystals' bands overlap, so charge that passes between them may make the offsets too small."]}, "run_times": ["structure search with the learned potential PET-MAD and D3 (112 atoms): 199 s on 16 vCPUs (Intel Xeon).", "r²SCAN+rVV10 potentials and edges of a bulk crystal in our DFT code, 2 runs (6 to 8 atoms): 4 to 10 s each on 16 vCPUs (AMD EPYC).", "HSE06 band edges of a bulk crystal in our DFT code, 2 runs (6 to 8 atoms): 6 to 13 s each on 16 vCPUs (AMD EPYC).", "r²SCAN+rVV10 relaxation of a slab in our DFT code, 5 runs (40 to 112 atoms): 41 to 867 s each on 16 vCPUs (AMD EPYC).", "r²SCAN+rVV10 single point of a slab in our DFT code, 5 runs (40 to 112 atoms): 37 to 235 s each on 16 vCPUs (AMD EPYC, Intel Xeon)."]}